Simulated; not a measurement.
{"formula": "YBO2Te", "space_group": "Cmc2_1", "property": "effective masses", "method": {"name": "r²SCAN without spin–orbit coupling or phonons, as the bare bands' conductivity masses, averaged over each edge's carriers at 300 K", "program": "The DFT code and BoltzTraP2 26.3.1", "known_error": "In our tests against HSE06 with spin–orbit coupling, r²SCAN's mean masses were 8% off for the electrons of 12 semiconductors and 13% off for the holes of nine, which were mostly too light."}, "notes": ["A carrier's mass is the harmonic mean over directions.", "The distance to the next band is the least at one k-point, among the states within 0.1 eV of the edge.", "Spin–orbit coupling on its heavy atoms can change the masses markedly.", "Values are capped at 50 mₑ. A heavier mass is only rough, and the interpolation's noise can make it far too light.", "Coordinates of k are in the reciprocal axes of the conventional cell.", "The remaining notes are on the crystal's structure and ground state.", "The gap in r²SCAN is typically 20 to 30% too narrow, by our tests."], "structure": {"cell": {"a": 6.101, "b": 16.483, "c": 4.229}, "sites": [["Y", "4a", 0, 0.1783, 0], ["B", "4a", 0, 0.0403, 0.4151], ["O", "4a", 0, 0.0308, 0.0871], ["O", "4a", 0, 0.1164, 0.5153], ["Te", "4a", 0, 0.3227, 0.5057]], "relaxed_in": "r²SCAN", "starting_structure": "a guess, made by putting other elements into another crystal's structure, and relaxing or resizing it with learned potentials"}, "values": {"electron_mass_mₑ": 1.1, "electron_masses_by_direction_mₑ": {"along a": 0.63, "along c": 1.3, "along b": 2.0}, "electron_density_of_states_mass_mₑ": 1.9, "effective_density_of_conduction_states_at_300_K_per_cm3": 6.5e+19, "conduction_bottom_at": "near k = (0, 0, 0.45)", "distance_to_the_next_conduction_band_eV": 0.0, "hole_mass_mₑ": 0.55, "hole_masses_by_direction_mₑ": {"along c": 0.26, "along a": 0.64, "along b": "over 50"}, "hole_density_of_states_mass_mₑ": 1.5, "effective_density_of_valence_states_at_300_K_per_cm3": 4.5e+19, "valence_top_at": "Γ", "distance_to_the_next_valence_band_eV": 0.66}, "ground_state": {"method": "r²SCAN", "program": "dft", "energy_above_hull_meV_per_atom": 0, "magnetic_order": "none"}, "notes_on_the_results": {"notes": ["Holes, whose edge lies at Γ: 0.26 mₑ along c, 0.64 along a and 640 along b, with a harmonic mean of 0.55. Their density-of-states mass, with all bands and valleys, is 1.49 mₑ. At the edge's own wavevector, the next band lies 0.76 eV lower. Among the states within 0.1 eV of the edge, that vertical distance falls to about 0.66 eV."]}, "run_times": {"this_property": ["r²SCAN single point with band energies, 2 runs (10 atoms, 48 k-points): 9 s (bands at 2 k-points) and 18 s (bands at 56 k-points) on 4 vCPUs (AMD EPYC).", "r²SCAN single point with band energies, 5 runs (10 atoms, 48 k-points): from 12 s (bands at 252 k-points) to 21 s (bands at 250 k-points) on 16 vCPUs (AMD EPYC), summing to 74 s.", "BoltzTraP2, band interpolation and Boltzmann transport (10 atoms, 3 bands, 764 irreducible k-points): 24 s on 4 vCPUs (AMD EPYC).", "Together these used 23 vCPU-minutes."]}}